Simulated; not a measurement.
{"property": "local vibrational modes of a defect", "host": "4H-SiC", "formula": "SiC", "defect": "P on a site of Si paired with vanadium (V, which isn't a vacancy) on a site of Si", "symbol": "P_Si–V_Si", "charge": "+1", "space_group_of_the_host": "P6_3mc", "series": ["Local modes of P on a site of Si paired with another defect, in 4H-SiC", "Local modes of P_Si–V_Si in 4H-SiC, by charge", "Local modes of P_Si–V_Si(+1) across hosts"], "method": "Every value is calculated by DFT, and not measured, in the plane-wave PAW program VASP 6.6.1, and is in the meta-GGA r²SCAN unless it's under another method's name. The cell has 96 sites, on the lattice of r²SCAN in our DFT code, with one mean-value k-point, a cutoff of 500 eV and the PAW files C_GW_new, P_GW, Si and V_sv_GW. Its charge has a uniform background, and its forces no correction for that. Each run began with a rough one in PBEsol, from neutral atoms, whose mismatch in charge can set off a BRMIX warning there. The form and spin that it starts from were the lowest at this charge in HSE06, in a search of many sites, shapes and spins in our DFT code, on an earlier build, in which this charge is stable for some Fermi levels. That leaves out states whose carrier spreads into the host's bands. Such a search misses a lower form in about 4% of cases. r²SCAN relaxed that start, and moved the light atom (P#1) by ±0.02 Å along three axes. The other force constants began as the perfect supercell's in r²SCAN, with guessed springs for new bonds. Those that a local mode needs were then calculated, by further moves along it, until at least 95% of it lay along calculated moves. That analysis is by our own code. To compare methods, the screened hybrid HSE06 and the GGAs PBEsol and RPBE were each set to relax the defect in that cell, and to move it there along the highest of those modes, up to three (only the highest of a degenerate set), allowing for a small change in their shape. All keep that one lattice. Each method's own would change its values. There is no dispersion term, spin–orbit coupling, temperature or zero-point expansion of the lattice.", "lab_check": "For modes of heavier atoms, r²SCAN passed a check against 45 measured lines in semiconductors, with none in an oxide. It found no mode for one. Its harmonic values of the rest were 2.0% off on average and 9% at worst, and its changes between defects in one host were 8% off, with the right sign in 269 of the 270 that were over 3%. HSE06 was about 2% off, and PBEsol and RPBE 3 to 4% too low. Over both H and heavier atoms, 45 isotope shifts were 4.6% off. Most of the measured lines were read in abstracts, reviews and tables, and no mode in a gap of the host's bands was among them.", "known_error": "In 95 defects in oxides, nitrides and other crystals with wide gaps, a cell of about twice this size changed local modes by 0.5% on average and 2.6% at most, but for one that relaxed otherwise. A 2×2×2 k-mesh changed those of about 120 defects by 0.2% on average and 3% at most. Harder PAW files at 950 eV changed 115 defects' modes by 0.5% on average and 7% at most. Moving every atom changed three defects' by at most 0.2%. A mode near a band's edge can count as local in one cell and not in another, and one can be missed if it's weakly localised, above all in a gap, or if it lies mostly on a displaced neighbour. Under 1,000 cm⁻¹ HSE06's values, which come from its forces, are now and then rough. ", "definitions": "A local mode here lies outside the perfect crystal's phonon bands (over 1% above their top, or in a gap and 2.5% clear of them), and has at least 30% of its kinetic energy on the light atoms and their neighbours. The defect's other atoms may have modes of their own, which are given apart, and only where they were calculated and lie over 2% above the bands. The point group is that of the atoms within about 3 Å of the defect, to 0.05 Å. Modes that it makes degenerate are given as one, at their mean, since the cell's shape and its k-points can split them, and can lower the point group too. Wavenumbers are harmonic unless they're called anharmonic, and are for each element's commonest isotope. Whether a mode shows in infrared absorption or Raman scattering isn't calculated. A light atom's force constants and own wavenumbers are with every other atom held, along its three principal axes, and aren't lines of a spectrum. Its quartiles are those of the wavenumbers among which its kinetic energy along that axis is shared once all atoms move. Inside the host's bands these are rough, since they rest mostly on the perfect crystal's force constants, and are no sharp lines. A small v is a vacancy.", "structure_in_r²SCAN": {"shape": "One P lies on a 4-fold site of Si, with 4 C at 1.79 to 1.83 Å. One V lies on a 4-fold site of Si, with 4 C at 1.95 to 2.00 Å. Those two atoms are 3.12 Å apart.", "point_group": "C1", "atoms_Å": {"P#1": "0.000 0.000 0.000", "C#2": "0.054 -1.672 -0.630", "C#3": "1.481 0.858 -0.602", "C#4": "-1.503 0.841 -0.606", "C#5": "-0.015 -0.022 1.830", "V#6": "-1.564 -2.701 -0.055"}, "largest_force_left_eV/Å": 0.008}, "electrons_in_r²SCAN": {"net_spin_μB": 1, "moments_in_the_atoms'_spheres_μB": {"V#6": 0.88}, "least_gap_within_one_spin_at_the_k_point_eV": 0.79, "energies_of_other_net_spins_above_it_unrelaxed_eV": {"3 μB": 1.88}}, "top_of_the_host's_phonon_bands_in_r²SCAN": "956 cm⁻¹, from the force constants of a perfect cell of 160 sites. Those lack the long-range field of the longest longitudinal optical waves, which may lie higher, or in a gap. Without that field a gap among the optical bands can also close, and a mode in it then isn't listed.", "local_modes": [{"r²SCAN_wavenumber_cm⁻¹": 683, "degeneracy": 1, "lies": "in the gap between the host's phonon bands, from 627 to 740 cm⁻¹", "motion": "It's mostly a motion of other atoms, with under a tenth of its kinetic energy on P#1.", "shares_of_its_kinetic_energy": {"C#2": 0.54, "V#6": 0.05, "C#3": 0.04}, "moves_for_a_longest_of_1": {"P#1": "-0.05 0.01 0.06", "C#2": "0.78 0.32 -0.54", "C#3": "-0.09 0.24 0.13", "C#4": "-0.13 -0.10 0.06", "C#5": "-0.04 -0.18 0.00", "V#6": "-0.13 -0.07 0.01"}, "isotopes_in_r²SCAN": [{"change": "¹³C in place of ¹²C at C#2", "wavenumber_cm⁻¹": 668, "shift_cm⁻¹": -15.4}], "by_method_cm⁻¹": {"r²SCAN": 683, "HSE06": 688, "PBEsol": 676, "RPBE": 677}, "methods'_range_as_%_of_their_mean": 1.7}], "light_atoms_in_r²SCAN": [{"atom": "P#1", "neighbours_Å": {"C#2": 1.787, "C#3": 1.814, "C#4": 1.826, "C#5": 1.83}, "principal_axes": [{"axis": "-0.06 -0.95 -0.30", "force_constant_eV/Å²": 31.6, "own_wavenumber_cm⁻¹": 527, "quartiles_cm⁻¹": [370, 440, 560]}, {"axis": "-1.00 0.04 0.08", "force_constant_eV/Å²": 29.9, "own_wavenumber_cm⁻¹": 512, "quartiles_cm⁻¹": [340, 430, 580]}, {"axis": "0.06 -0.30 0.95", "force_constant_eV/Å²": 29.3, "own_wavenumber_cm⁻¹": 507, "quartiles_cm⁻¹": [330, 420, 580]}]}], "bonds_by_method_Å": {"mean from P#1 to C#2, C#3, C#4 and C#5": {"r²SCAN": 1.814, "HSE06": 1.812, "PBEsol": 1.813, "RPBE": 1.816}}, "host_crystal": {"primitive_cell_Å": ["3.0779 0.0000 0.0000", "-1.5390 2.6655 0.0000", "0.0000 0.0000 10.0772"], "supercell_matrices": {"96 sites": [[4, 2, 0], [-2, 2, 0], [1, 2, 1]]}}, "run_times": ["r²SCAN relaxation, force constants and local modes, in VASP, in the small cell (96 atoms): 2,245 s on 16 vCPUs (AMD EPYC).", "HSE06 relaxation and displacements, in VASP, in the small cell, begun again by direct minimisation as density mixing had failed (96 atoms): 36,568 s on 32 vCPUs (Intel Xeon).", "PBEsol relaxation and displacements, in VASP, in the small cell (96 atoms): 588 s on 16 vCPUs (AMD EPYC).", "RPBE relaxation and displacements, in VASP, in the small cell (96 atoms): 945 s on 16 vCPUs (Intel Xeon).", "r²SCAN single point at another spin, in VASP, in the small cell (96 atoms): 221 s on 16 vCPUs (AMD EPYC)."]}